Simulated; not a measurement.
{"formula": "K2ScF5", "space_group": "C2/m", "property": "orbital make-up of the electronic states", "method": {"name": "r²SCAN, with Löwdin's projections of the states", "program": "our DFT code", "known_error": "In our tests on 61 crystals, our DFT code and VASP agreed within 0.05 eV on a centre and 1 point on a share nine times in ten, but another choice of orbitals often changes a share by 10 to 60% of itself, and typically moves a centre by 0.1 eV, or by 0.3 for an early metal's d and 0.7 for a metal's p."}, "notes": ["Our DFT code projects the states on free atoms' orbitals, made orthogonal by Löwdin's method, and our own script averages over energy, so counts and shares are approximate.", "A shell's centre is the mean energy of the middle 80% of its filled states, over all its element's atoms, and its marks are the means around their 10% and 90% points. Its count includes its share of the bonds, so a formally empty shell has one too.", "What a shell has below the lowest energy that is counted, as in the 2s bands of N, O and F, is left out, so its count can be short.", "Energies are from the valence-band top, and states are counted down to −12 eV, or −17 for K 3p. A shell may have gaps between its marks, so its centre is a mean and needn't be a level. Weight in a distant band can pull a mark far out, and the centre too.", "The shares of the highest filled and the lowest empty state are means over any states that are degenerate with them. Those within 0.3 eV can differ, since a flatter band nearby can outweigh that state.", "The rest of the states lies in shells that aren't named, such as most elements' outer s, or in no orbital, as between the atoms. Most metals' empty p shells aren't projected on, so their neighbours' counts and shares take in part of that weight.", "The d shell of Sc is wide enough to take in part of the neighbours' states, so its weight in the filled states can be too high.", "The remaining notes are on the crystal's structure and ground state.", "The gap of a halide in r²SCAN is typically 25 to 35% too narrow, by our tests."], "structure": {"cell": {"a": 13.201, "b": 5.881, "c": 7.407, "beta": 119}, "sites": [["K", "4i", 0.0246, 0, 0.7516], ["K", "4i", 0.334, 0, 0.7332], ["Sc", "4i", 0.3146, 0, 0.2274], ["F", "4e", 0.25, 0.25, 0], ["F", "4i", 0.1523, 0, 0.186], ["F", "4i", 0.4477, 0, 0.1712], ["F", "8j", 0.1351, 0.2535, 0.5674]], "relaxed_in": "r²SCAN", "starting_structure": "a guess, made by putting other elements into another crystal's structure, and relaxing or resizing it with learned potentials"}, "values": {"filled_shells": {"K 3p": {"electrons_per_atom": 6.0, "centre_eV": -9.21, "lower_mark_eV": -9.3, "upper_mark_eV": -9.1}, "Sc 3d": {"electrons_per_atom": 1.1, "centre_eV": -1.67, "lower_mark_eV": -2.7, "upper_mark_eV": -0.8}, "F 2p": {"electrons_per_atom": 5.7, "centre_eV": -0.91, "lower_mark_eV": -2.2, "upper_mark_eV": -0.2}}, "shares_within_0.3_eV_of_the_valence_band_top_percent": {"F 2p": 99, "the rest": 1}, "shares_within_0.3_eV_of_the_conduction_band_bottom_percent": {"Sc 3d": 91, "F 2p": 7, "the rest": 2}, "shares_of_the_highest_filled_state_percent": {"F 2p": 99, "the rest": 1}, "shares_of_the_lowest_empty_state_percent": {"Sc 3d": 91, "F 2p": 6, "the rest": 3}}, "ground_state": {"method": "r²SCAN", "program": "our DFT code", "energy_above_hull_meV_per_atom": 0, "magnetic_order": "none"}, "notes_on_the_results": {"notes": ["The highest energy at which K 3p holds most of the states is −9.05 eV, and the next band begins 6.25 eV above that."]}, "run_times": {"this_property": ["Our DFT code, r²SCAN single point with density of states (16 atoms, 100 k-points, 1,089-point k-mesh for the density of states): 20 s on 16 vCPUs (AMD EPYC)."]}}